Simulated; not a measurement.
{"material": "amorphous As₃₄Ge₁₅Te₅₁", "family": "chalcogenide glasses", "design": {"Ge": 15, "As": 34, "Sb": 0, "Si": 0, "Ga": 0, "chalcogens": {"Te": 100}}, "nominal_atomic_percent": {"As": 34, "Ge": 15, "Te": 51.0}, "method": "One small cell of this glass, which a learned potential quenched from the melt. r²SCAN-D3 in the DFT code relaxed the atoms without spin, in a cell whose volume the potential had set, and HSE06 was run on the result. A gap lies between a cell's highest filled and lowest empty levels at Γ. The gap without tail states leaves about four orbitals per hundred atoms out of each band. The formation energy is from the elements' crystals, with no correction. The quench is many orders of magnitude faster than any real melt's, and the glass has no hydrogen or pores, so a deposited film may be denser or lighter. This composition may crystallise or unmix when it is really melted. In tests r²SCAN-D3 lowered the potential's resting cells by 20 to 75 meV/atom, so the potential's structures are approximate.", "check_against_measurements": "None of these values has been checked against measurements.", "atoms_in_the_cell": {"As": 26, "Ge": 12, "Te": 40}, "shows_crystalline_order": false, "formation_energy_ev_per_atom": 0.078, "r2scan_gap_ev": 0.546, "r2scan_gap_without_tail_states_ev": 0.979, "hse06_gap_ev": 0.791, "hse06_gap_without_tail_states_ev": 1.317, "relaxation": {"converged": true, "steps": 24, "energy_change_ev": -3.275, "largest_force_left_ev_per_angstrom": 0.051}, "structure_from_the_learned_potential": {"cubic_cell_side_angstrom": 13.642, "positions_angstrom": {"As": [[8.914, 7.643, 5.703], [9.409, 9.775, 6.904], [2.33, 5.067, 12.465], [7.442, 3.186, 7.201], [0.665, 0.334, 5.377], [1.835, 10.738, 5.169], [9.548, 2.473, 9.451], [7.386, 11.536, 4.341], [2.86, 3.977, 6.355], [11.782, 4.559, 0.367], [7.077, 10.576, 6.604], [7.41, 0.78, 6.551], [1.141, 12.526, 1.758], [3.315, 1.726, 3.359], [5.468, 4.531, 1.401], [6.513, 8.235, 6.023], [7.385, 1.835, 10.539], [2.692, 8.838, 8.796], [7.529, 11.843, 9.709], [1.487, 11.474, 13.148], [11.006, 1.749, 11.407], [5.687, 10.095, 3.217], [6.707, 7.293, 8.352], [9.295, 8.09, 3.269], [3.847, 12.18, 4.974], [3.073, 0.814, 5.682]], "Ge": [[11.28, 6.881, 13.17], [9.564, 3.056, 2.911], [9.401, 10.53, 3.353], [3.708, 3.168, 11.715], [10.961, 1.861, 5.946], [5.402, 3.076, 3.416], [4.978, 8.482, 9.718], [3.413, 12.944, 2.66], [0.873, 13.599, 12.027], [11.788, 5.278, 9.883], [12.75, 10.72, 13.135], [3.077, 5.11, 1.167]], "Te": [[1.374, 3.8, 2.78], [9.479, 3.313, 0.183], [5.042, 4.177, 9.664], [8.776, 7.199, 12.677], [5.352, 2.378, 13.568], [9.799, 13.625, 7.428], [9.46, 4.06, 5.799], [2.783, 7.551, 2.038], [4.528, 6.706, 11.82], [5.302, 11.904, 1.274], [13.391, 2.364, 6.793], [2.721, 11.447, 9.193], [5.499, 4.481, 5.665], [2.734, 1.034, 10.564], [12.59, 8.572, 4.711], [1.794, 5.806, 4.767], [0.557, 1.245, 0.654], [9.097, 11.294, 0.863], [13.091, 3.29, 10.944], [12.471, 13.382, 10.261], [0.635, 11.947, 7.245], [9.239, 5.004, 10.382], [11.679, 11.209, 4.437], [6.002, 0.237, 8.768], [11.941, 10.564, 10.65], [11.166, 1.006, 3.507], [2.676, 5.255, 8.642], [12.553, 5.608, 7.401], [7.023, 8.147, 1.966], [3.173, 8.699, 6.211], [12.762, 7.375, 11.059], [11.406, 12.732, 0.569], [5.703, 10.545, 11.136], [12.78, 8.393, 7.5], [12.362, 8.673, 1.109], [8.308, 13.338, 11.75], [7.319, 1.384, 3.189], [3.834, 8.87, 13.462], [8.835, 8.603, 9.202], [11.433, 5.181, 2.877]]}}, "structure_relaxed_by_dft": {"cubic_cell_side_angstrom": 13.642, "positions_angstrom": {"As": [[9.161, 7.555, 5.557], [9.282, 9.659, 6.863], [2.639, 5.2, 12.349], [7.512, 3.176, 7.155], [0.545, 0.157, 5.718], [1.997, 10.692, 5.191], [9.975, 2.014, 9.873], [7.013, 11.369, 4.557], [2.246, 4.445, 5.933], [11.892, 4.907, 0.556], [6.807, 9.951, 6.566], [6.96, 0.996, 6.205], [0.987, 12.73, 1.999], [2.816, 1.78, 3.553], [5.435, 4.501, 1.705], [6.697, 7.562, 5.898], [8.2, 0.99, 11.277], [2.725, 8.889, 8.851], [7.506, 11.828, 8.999], [1.521, 11.474, 13.554], [11.287, 1.99, 12.005], [5.309, 10.143, 3.31], [6.899, 6.943, 8.327], [9.121, 8.151, 3.065], [3.826, 12.343, 5.136], [2.894, 0.895, 5.903]], "Ge": [[11.21, 7.129, 13.303], [9.42, 3.438, 2.912], [9.03, 10.598, 3.352], [3.936, 3.185, 11.808], [10.809, 1.66, 5.685], [4.969, 2.998, 3.654], [5.081, 8.215, 9.467], [3.337, 13.107, 2.821], [1.196, 13.57, 12.259], [11.728, 5.342, 9.85], [12.798, 10.72, 13.256], [3.108, 5.305, 1.148]], "Te": [[0.907, 4.701, 2.509], [9.699, 3.681, 13.495], [5.066, 4.125, 9.631], [8.857, 7.868, 13.066], [5.617, 2.494, 0.043], [9.239, 13.405, 6.57], [9.592, 3.976, 5.876], [3.145, 7.913, 1.659], [4.832, 6.686, 11.745], [5.105, 11.874, 1.27], [12.928, 1.835, 7.221], [3.409, 11.419, 9.235], [4.988, 4.156, 6.027], [2.782, 1.169, 10.64], [12.392, 8.763, 4.346], [1.73, 6.59, 4.42], [0.8, 1.408, 0.723], [8.605, 11.843, 1.079], [13.18, 3.397, 10.876], [12.969, 13.222, 10.471], [0.764, 11.649, 7.336], [9.198, 4.534, 9.755], [11.386, 11.337, 4.263], [6.319, 0.495, 9.494], [12.678, 10.276, 10.645], [11.225, 1.381, 3.172], [2.151, 5.164, 8.471], [12.934, 5.663, 7.462], [6.542, 7.996, 2.424], [3.334, 8.675, 6.281], [12.9, 7.306, 11.203], [11.181, 12.599, 0.472], [5.815, 10.525, 10.647], [12.771, 8.465, 7.308], [12.886, 8.583, 1.104], [9.304, 12.251, 10.867], [6.955, 1.315, 3.567], [3.244, 8.848, 12.653], [8.918, 8.415, 9.19], [11.45, 5.36, 3.096]]}}, "run_times": ["a learned potential's quench at 0.5 K/ps in LAMMPS, 4 melts to a run, 4 runs (400 atoms): 5,594 to 6,909 s each on 4 vCPUs (AMD EPYC).", "a learned potential's quench of 6 small cells in LAMMPS (82 atoms): 237 s on 4 vCPUs (AMD EPYC).", "r²SCAN-D3 relaxation, 6 runs (78 to 82 atoms): 139 to 292 s each on 16 vCPUs (AMD EPYC).", "r²SCAN-D3 single point, 6 runs (78 to 82 atoms): 9 to 36 s each on 16 vCPUs (AMD EPYC, Intel Xeon).", "HSE06 single point, 6 runs (78 to 82 atoms): 24 to 46 s each on 16 vCPUs (AMD EPYC, Intel Xeon)."]}